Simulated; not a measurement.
{"series": "Mo clusters on fluorinated α-Al₂O₃(0001), with 15.3 bridging F per nm²", "what_changes": "the number of atoms", "about": "These values are gathered from the members' own records, and the series may have further members that aren't given here. A pair of members is compared in the methods that have both. The methods disagree on it if two put it in opposite orders, each by more than any stated margin, and it's otherwise too close to tell if one is within that margin. Signs are counted likewise. A percentage is null where the mean size is within the margin. Agreement between methods doesn't show that they're right.", "quantities": [{"quantity": "heaped less flat, for the whole cluster (positive if flat is lower), in eV", "methods_and_checks": ["Slab DFT in our DFT code, on the lowest flat and heaped clusters that a search with learned potentials and DFT found. Each semilocal method relaxed those, and any hybrid's or VASP's values are single points. A positive binding is a gain. One that breaks or much stretches a bond of the slab counts as reacted, and is used only where no other was found, or where most clusters react. A cluster is heaped if an atom sits on top of others, or stands over 1.2 Å above one and clearly further from the slab, so an upright one counts. Any other is called flat, and can be tilted, puckered or even three-dimensional. Either may be a saddle. This method missed our own marks against measurements. In r²SCAN+rVV10, dimers' binding on metals had a median error of 47% (0.09 eV; always guessing the measured median gives 34%), too strong in 6 of 14, with the right sign in 10 of 11 changes over 0.1 eV. Lone atoms' binding, nearly all on metals, had a median error of 26% (0.53 eV; always guessing the measured median gives 15%), too strong in 21 of 26, with the right sign in 48 of 62 changes over 0.1 eV. Whether the flat cluster of six is the lower gave the observed wetting in 50 of 59 pairs, and wrongly said 'wets' in 9 and 'does not wet' in 0, while guessing that metals alone are wetted gets 50. No nitride, silica or passivated face was among these. The search can miss a form's lowest cluster, and the slab, its mesh or a sheet's cell can be too small. A search of twice the effort from another seed, on 25 random pairs whose surface mostly stays intact, ended over 0.1 eV lower for 8 of 129 structures and as much higher for 1 (by at most 1.2 eV, or 11% of that one's binding against free atoms). It found 6 forms that the first hadn't, and missed 3. With a denser mesh (and a metal one layer thicker) or a wider sheet, the binding per atom of 12 clusters of four against free atoms moved by at most 0.09 eV (2%). Heaped less flat moved by at most 0.11 eV (10% of its mean size), but for one case whose new search missed the lowest heap, by 2.0 eV."], "members": [{"member": "2 atoms", "r²SCAN+rVV10": 0.01, "PBEsol": 0.0, "rev-vdW-DF2": 0.01, "HSE06+D3(BJ)": 0.03}, {"member": "3 atoms", "note": "Its flat form's atoms differ in height by 1.1 Å, so that form isn't a level layer.", "r²SCAN+rVV10": -0.02, "PBEsol": 0.02, "rev-vdW-DF2": 0.03}, {"member": "4 atoms", "note": "Its flat form's atoms differ in height by 1.0 Å, so that form isn't a level layer.", "r²SCAN+rVV10": -0.03, "rev-vdW-DF2": -0.37, "HSE06+D3(BJ)": 0.2}], "agreement": {"margin": 0.05, "all methods": {"on_each_member's_sign": {"agree": 0, "disagree": 1, "too_close_to_tell": 2}, "on_each_pair's_order": {"agree": 0, "disagree": 1, "too_close_to_tell": 2}}, "rev-vdW-DF2 against r²SCAN+rVV10": {"on_each_member's_sign": {"agree": 0, "disagree": 0, "too_close_to_tell": 3}, "on_each_pair's_order": {"agree": 0, "disagree": 0, "too_close_to_tell": 3}, "mean_difference": -0.0967, "mean_absolute_difference_as_percent_of_the_mean_size": null, "mean_absolute_difference_in_changes_between_members_as_percent_of_their_mean_size": null}, "PBEsol against r²SCAN+rVV10": {"on_each_member's_sign": {"agree": 0, "disagree": 0, "too_close_to_tell": 2}, "on_each_pair's_order": {"agree": 0, "disagree": 0, "too_close_to_tell": 1}, "mean_difference": 0.015, "mean_absolute_difference_as_percent_of_the_mean_size": null, "mean_absolute_difference_in_changes_between_members_as_percent_of_their_mean_size": null}, "HSE06+D3(BJ) against r²SCAN+rVV10": {"on_each_member's_sign": {"agree": 0, "disagree": 0, "too_close_to_tell": 2}, "on_each_pair's_order": {"agree": 0, "disagree": 0, "too_close_to_tell": 1}, "mean_difference": 0.125, "mean_absolute_difference_as_percent_of_the_mean_size": null, "mean_absolute_difference_in_changes_between_members_as_percent_of_their_mean_size": null}}}, {"quantity": "binding of the last atom, against a lone adatom, in eV", "methods_and_checks": ["Slab DFT in our DFT code, on the lowest flat and heaped clusters that a search with learned potentials and DFT found. Each semilocal method relaxed those, and any hybrid's or VASP's values are single points. A positive binding is a gain. One that breaks or much stretches a bond of the slab counts as reacted, and is used only where no other was found, or where most clusters react. A cluster is heaped if an atom sits on top of others, or stands over 1.2 Å above one and clearly further from the slab, so an upright one counts. Any other is called flat, and can be tilted, puckered or even three-dimensional. Either may be a saddle. This method missed our own marks against measurements. In r²SCAN+rVV10, dimers' binding on metals had a median error of 47% (0.09 eV; always guessing the measured median gives 34%), too strong in 6 of 14, with the right sign in 10 of 11 changes over 0.1 eV. Lone atoms' binding, nearly all on metals, had a median error of 26% (0.53 eV; always guessing the measured median gives 15%), too strong in 21 of 26, with the right sign in 48 of 62 changes over 0.1 eV. Whether the flat cluster of six is the lower gave the observed wetting in 50 of 59 pairs, and wrongly said 'wets' in 9 and 'does not wet' in 0, while guessing that metals alone are wetted gets 50. No nitride, silica or passivated face was among these. The search can miss a form's lowest cluster, and the slab, its mesh or a sheet's cell can be too small. A search of twice the effort from another seed, on 25 random pairs whose surface mostly stays intact, ended over 0.1 eV lower for 8 of 129 structures and as much higher for 1 (by at most 1.2 eV, or 11% of that one's binding against free atoms). It found 6 forms that the first hadn't, and missed 3. With a denser mesh (and a metal one layer thicker) or a wider sheet, the binding per atom of 12 clusters of four against free atoms moved by at most 0.09 eV (2%). Heaped less flat moved by at most 0.11 eV (10% of its mean size), but for one case whose new search missed the lowest heap, by 2.0 eV."], "members": [{"member": "2 atoms", "r²SCAN+rVV10": 2.55, "PBEsol": 4.65, "rev-vdW-DF2": 4.41, "HSE06+D3(BJ)": 2.29}, {"member": "3 atoms", "note": "Its flat form's atoms differ in height by 1.1 Å, so that form isn't a level layer.", "r²SCAN+rVV10": 1.56, "PBEsol": 2.93, "rev-vdW-DF2": 2.57}, {"member": "4 atoms", "note": "Its flat form's atoms differ in height by 1.0 Å, so that form isn't a level layer.", "r²SCAN+rVV10": 3.35, "PBEsol": 4.76, "rev-vdW-DF2": 4.31}, {"member": "5 atoms", "note": "A reacted structure lies 0.9 eV lower in r²SCAN+rVV10. Its own record lists doubts.", "r²SCAN+rVV10": 3.51, "PBEsol": 5.08, "rev-vdW-DF2": 4.58}, {"member": "6 atoms", "note": "Its own record lists doubts.", "r²SCAN+rVV10": 4.11, "PBEsol": 5.54, "rev-vdW-DF2": 4.99}], "agreement": {"margin": 0.05, "all methods": {"on_each_member's_sign": {"agree": 5, "disagree": 0}, "on_each_pair's_order": {"agree": 9, "disagree": 1}}, "PBEsol against r²SCAN+rVV10": {"on_each_member's_sign": {"agree": 5, "disagree": 0}, "on_each_pair's_order": {"agree": 10, "disagree": 0}, "mean_difference": 1.58, "mean_absolute_difference_as_percent_of_the_mean_size": 52.3, "mean_absolute_difference_in_changes_between_members_as_percent_of_their_mean_size": 26.7}, "rev-vdW-DF2 against r²SCAN+rVV10": {"on_each_member's_sign": {"agree": 5, "disagree": 0}, "on_each_pair's_order": {"agree": 9, "disagree": 1}, "mean_difference": 1.16, "mean_absolute_difference_as_percent_of_the_mean_size": 38.3, "mean_absolute_difference_in_changes_between_members_as_percent_of_their_mean_size": 34.2}}}, {"quantity": "energy per atom over the bulk metal, in eV", "methods_and_checks": ["Slab DFT in our DFT code, on the lowest flat and heaped clusters that a search with learned potentials and DFT found. Each semilocal method relaxed those, and any hybrid's or VASP's values are single points. A positive binding is a gain. One that breaks or much stretches a bond of the slab counts as reacted, and is used only where no other was found, or where most clusters react. A cluster is heaped if an atom sits on top of others, or stands over 1.2 Å above one and clearly further from the slab, so an upright one counts. Any other is called flat, and can be tilted, puckered or even three-dimensional. Either may be a saddle. This method missed our own marks against measurements. In r²SCAN+rVV10, dimers' binding on metals had a median error of 47% (0.09 eV; always guessing the measured median gives 34%), too strong in 6 of 14, with the right sign in 10 of 11 changes over 0.1 eV. Lone atoms' binding, nearly all on metals, had a median error of 26% (0.53 eV; always guessing the measured median gives 15%), too strong in 21 of 26, with the right sign in 48 of 62 changes over 0.1 eV. Whether the flat cluster of six is the lower gave the observed wetting in 50 of 59 pairs, and wrongly said 'wets' in 9 and 'does not wet' in 0, while guessing that metals alone are wetted gets 50. No nitride, silica or passivated face was among these. The search can miss a form's lowest cluster, and the slab, its mesh or a sheet's cell can be too small. A search of twice the effort from another seed, on 25 random pairs whose surface mostly stays intact, ended over 0.1 eV lower for 8 of 129 structures and as much higher for 1 (by at most 1.2 eV, or 11% of that one's binding against free atoms). It found 6 forms that the first hadn't, and missed 3. With a denser mesh (and a metal one layer thicker) or a wider sheet, the binding per atom of 12 clusters of four against free atoms moved by at most 0.09 eV (2%). Heaped less flat moved by at most 0.11 eV (10% of its mean size), but for one case whose new search missed the lowest heap, by 2.0 eV."], "members": [{"member": "2 atoms", "r²SCAN+rVV10": 4.56, "PBEsol": 4.78, "rev-vdW-DF2": 4.41}, {"member": "3 atoms", "note": "Its flat form's atoms differ in height by 1.1 Å, so that form isn't a level layer.", "r²SCAN+rVV10": 4.47, "PBEsol": 4.58, "rev-vdW-DF2": 4.29}, {"member": "4 atoms", "note": "Its flat form's atoms differ in height by 1.0 Å, so that form isn't a level layer.", "r²SCAN+rVV10": 3.97, "PBEsol": 4.03, "rev-vdW-DF2": 3.79}, {"member": "5 atoms", "note": "A reacted structure lies 0.9 eV lower in r²SCAN+rVV10. Its own record lists doubts.", "r²SCAN+rVV10": 3.65, "PBEsol": 3.63, "rev-vdW-DF2": 3.44}, {"member": "6 atoms", "note": "Its own record lists doubts.", "r²SCAN+rVV10": 3.33, "PBEsol": 3.28, "rev-vdW-DF2": 3.14}], "agreement": {"margin": 0.04, "all methods": {"on_each_member's_sign": {"agree": 5, "disagree": 0}, "on_each_pair's_order": {"agree": 10, "disagree": 0}}, "PBEsol against r²SCAN+rVV10": {"on_each_member's_sign": {"agree": 5, "disagree": 0}, "on_each_pair's_order": {"agree": 10, "disagree": 0}, "mean_difference": 0.064, "mean_absolute_difference_as_percent_of_the_mean_size": 2.3, "mean_absolute_difference_in_changes_between_members_as_percent_of_their_mean_size": 20.4}, "rev-vdW-DF2 against r²SCAN+rVV10": {"on_each_member's_sign": {"agree": 5, "disagree": 0}, "on_each_pair's_order": {"agree": 10, "disagree": 0}, "mean_difference": -0.182, "mean_absolute_difference_as_percent_of_the_mean_size": 4.6, "mean_absolute_difference_in_changes_between_members_as_percent_of_their_mean_size": 4.0}}}]}